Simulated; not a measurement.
{"material": "amorphous Si₆₃Al₃₂Ti₅ oxynitride with 9% N", "family": "silicate, aluminate and oxynitride glasses", "design": {"Al": 32, "Mg": 0, "Sr": 0, "La": 0, "Y": 0, "Sc": 0, "Ta": 0, "Ti": 5, "nitrogen": 9}, "nominal_atomic_percent": {"Si": 22.82, "Al": 11.59, "Ti": 1.81, "O": 58.04, "N": 5.74}, "method": "One small cell of this glass, which a learned potential quenched from the melt. r²SCAN in the DFT code relaxed the atoms without spin, in a cell whose volume the potential had set, and HSE06 was run on the result. A gap lies between a cell's highest filled and lowest empty levels at Γ, so tail and defect states count. The formation energy is from the elements' crystals and O₂ and N₂ molecules, with no correction. The quench is many orders of magnitude faster than any real melt's, and the glass has no hydrogen or pores, so a deposited film may be denser or lighter. This composition may crystallise, unmix or lose nitrogen when it is really melted.", "check_against_measurements": "None of these values has been checked against measurements.", "atoms_in_the_cell": {"Al": 9, "N": 5, "O": 46, "Si": 18, "Ti": 2}, "shows_crystalline_order": false, "formation_energy_ev_per_atom": -2.768, "r2scan_gap_ev": 2.142, "hse06_gap_ev": 3.341, "relaxation": {"converged": true, "steps": 9, "energy_change_ev": -0.148, "largest_force_left_ev_per_angstrom": 0.039}, "structure_from_the_learned_potential": {"cubic_cell_side_angstrom": 10.338, "positions_angstrom": {"Al": [[1.592, 6.885, 8.264], [2.486, 5.176, 5.098], [2.027, 5.543, 0.407], [4.443, 2.602, 7.132], [1.636, 3.923, 7.786], [2.236, 9.793, 4.084], [3.533, 3.374, 10.01], [6.271, 4.156, 8.369], [9.784, 7.442, 0.285]], "N": [[9.69, 5.531, 4.056], [2.664, 2.673, 6.895], [9.006, 3.655, 2.582], [9.344, 9.732, 6.13], [1.596, 5.57, 6.831]], "O": [[5.933, 1.737, 4.028], [8.692, 6.01, 7.144], [5.335, 1.254, 6.58], [0.692, 8.306, 7.87], [7.348, 8.241, 7.081], [8.175, 7.98, 4.378], [4.198, 4.868, 4.999], [8.98, 3.826, 5.648], [6.633, 9.805, 5.155], [9.727, 6.623, 1.909], [1.124, 4.741, 1.667], [2.447, 1.178, 4.414], [5.789, 3.861, 6.676], [5.383, 7.691, 0.013], [6.878, 4.508, 4.232], [6.34, 5.408, 0.774], [6.243, 6.261, 5.994], [1.541, 3.734, 4.75], [0.303, 1.703, 5.857], [7.739, 3.545, 8.828], [10.253, 9.076, 0.695], [7.259, 1.76, 1.704], [4.687, 0.913, 1.859], [4.829, 3.26, 8.833], [1.979, 0.193, 1.88], [3.59, 9.539, 0.113], [2.247, 6.351, 3.767], [0.077, 7.378, 5.518], [5.341, 3.491, 2.25], [9.396, 2.533, 0.112], [0.521, 9.11, 3.266], [3.425, 8.667, 3.363], [2.248, 4.362, 9.359], [4.735, 6.236, 2.728], [1.782, 9.303, 5.69], [0.756, 6.51, 9.84], [3.761, 4.752, 0.794], [10.264, 3.745, 8.103], [8.098, 7.283, 10.157], [3.023, 1.82, 0.103], [2.915, 7.171, 1.208], [9.16, 1.405, 8.04], [9.748, 0.959, 2.132], [3.161, 7.233, 9.003], [6.456, 6.009, 8.562], [7.899, 1.588, 5.738]], "Si": [[10.101, 5.025, 2.418], [9.159, 2.826, 8.854], [6.631, 6.687, 10.141], [8.494, 4.211, 4.157], [5.809, 1.946, 2.445], [7.881, 8.949, 5.684], [5.74, 4.867, 5.359], [1.8, 2.252, 5.44], [0.394, 10.039, 1.872], [9.288, 1.079, 6.446], [8.838, 2.224, 1.606], [3.348, 7.142, 2.891], [3.771, 7.961, 10.284], [0.446, 8.774, 6.367], [3.341, 0.547, 0.998], [7.238, 6.657, 7.182], [6.395, 1.038, 5.408], [5.079, 4.985, 1.741]], "Ti": [[10.049, 5.319, 6.118], [9.781, 7.485, 3.766]]}}, "structure_relaxed_by_dft": {"cubic_cell_side_angstrom": 10.338, "positions_angstrom": {"Al": [[1.553, 6.894, 8.255], [2.509, 5.119, 5.066], [2.015, 5.543, 0.401], [4.435, 2.591, 7.148], [1.608, 3.908, 7.783], [2.251, 9.757, 4.154], [3.531, 3.386, 9.99], [6.298, 4.138, 8.374], [9.769, 7.456, 0.279]], "N": [[9.679, 5.561, 4.036], [2.671, 2.708, 6.872], [9.034, 3.636, 2.604], [9.337, 9.759, 6.089], [1.525, 5.552, 6.801]], "O": [[5.876, 1.776, 4.065], [8.699, 6.028, 7.158], [5.353, 1.252, 6.607], [0.579, 8.267, 7.864], [7.353, 8.255, 7.045], [8.152, 8.024, 4.328], [4.233, 4.836, 4.978], [9.085, 3.864, 5.642], [6.632, 9.843, 5.138], [9.675, 6.59, 1.88], [1.11, 4.717, 1.647], [2.483, 1.134, 4.444], [5.817, 3.849, 6.682], [5.357, 7.672, 10.33], [6.908, 4.469, 4.261], [6.352, 5.403, 0.742], [6.249, 6.265, 5.971], [1.58, 3.691, 4.672], [0.33, 1.701, 5.861], [7.747, 3.517, 8.871], [10.249, 9.067, 0.743], [7.258, 1.739, 1.778], [4.667, 0.942, 1.88], [4.843, 3.269, 8.839], [1.969, 0.226, 1.854], [3.612, 9.558, 0.134], [2.296, 6.327, 3.769], [0.041, 7.395, 5.479], [5.364, 3.507, 2.232], [9.368, 2.42, 0.149], [0.565, 9.106, 3.3], [3.438, 8.665, 3.381], [2.275, 4.403, 9.329], [4.758, 6.257, 2.697], [1.791, 9.264, 5.755], [0.739, 6.509, 9.846], [3.763, 4.754, 0.79], [10.293, 3.672, 8.233], [8.077, 7.309, 10.131], [3.03, 1.828, 0.078], [2.901, 7.178, 1.205], [9.124, 1.378, 8.027], [9.741, 0.928, 2.216], [3.122, 7.287, 8.977], [6.461, 6.013, 8.542], [7.91, 1.631, 5.71]], "Si": [[10.099, 5.022, 2.41], [9.153, 2.758, 8.896], [6.623, 6.694, 10.125], [8.52, 4.213, 4.17], [5.795, 1.956, 2.472], [7.873, 8.983, 5.66], [5.76, 4.845, 5.371], [1.823, 2.242, 5.421], [0.412, 10.03, 1.91], [9.293, 1.113, 6.428], [8.838, 2.175, 1.656], [3.358, 7.149, 2.886], [3.751, 7.977, 10.272], [0.411, 8.787, 6.367], [3.335, 0.571, 1.002], [7.239, 6.674, 7.164], [6.402, 1.077, 5.423], [5.086, 4.999, 1.717]], "Ti": [[10.048, 5.428, 6.062], [9.743, 7.508, 3.735]]}}, "run_times": ["a learned potential's quench at 7 K/ps in LAMMPS, 4 melts to a run, 4 runs (398 to 403 atoms): 2,963 to 4,656 s each on 4 vCPUs (AMD EPYC, Intel Xeon).", "a learned potential's quench of 6 small cells in LAMMPS (80 atoms): 249 s on 4 vCPUs (AMD EPYC).", "r²SCAN relaxation, 6 runs (80 atoms): 25 to 101 s each on 16 vCPUs (AMD EPYC, Intel Xeon).", "r²SCAN single point, 6 runs (80 atoms): 6 to 15 s each on 16 vCPUs (AMD EPYC, Intel Xeon).", "HSE06 single point, 6 runs (80 atoms): 14 to 52 s each on 16 vCPUs (AMD EPYC, Intel Xeon)."]}